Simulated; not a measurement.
{"material": "Pm-3m BaSnO₃(110) on R-3m BaTiF₆(01-12)", "family": "junctions of semiconductors and insulators", "design": {"substrate": "BaTiF6", "film": "BaSnO3", "fit": 1}, "method": "One abrupt interface between two stoichiometric slabs in vacuum, at 0 K, with the film strained to the substrate. Indices are on the axes of each space group's standard setting. Each crystal was relaxed beforehand in r²SCAN+rVV10 in VASP. The learned potential PET-MAD ranked its faces and endings, and with D3 chose the arrangement, and but for magnetic metals and some other magnets set the film's thinning and inner displacements and each slab's far face, which DFT holds as they are. r²SCAN+rVV10 in our DFT code (PAW, 480 eV, dipole correction) relaxed up to 6 Å on each side of the interface, and the same atoms of each slab alone, for up to three pairs of endings. The values are those of the pair with the highest work of separation less the cost of its two cuts, which is the potential's less what the bare slabs gain in DFT. Band edges are those of the unstrained bulk crystals in HSE06, plus any spin–orbit shift from r²SCAN in VASP, lined up by the atoms' potentials in each slab's middle, and followed to the interface along any field there.", "check_against_measurements": {"summary": "The valence offsets were compared with published measurements on 103 pairs, whatever face was measured, and the conduction offsets on 40, many of them derived from measured gaps. They were 0.91 and 0.93 eV off (root mean square). Half of the valence offsets were within 0.38 eV, but 19 missed by over 1 eV, and the worst by 3.9 eV. Sorted afterwards, those with a face that is said to be made neutral by a partly filled plane, or with a warning of a field, did no better than predicting no change, and those with a gap of over 6 eV were about 1.2 eV off. The work and the dipole are unchecked. About a fifth of the library was added after this comparison: most of its magnets, ordered alloys and semimetals, every crystal of over 24 atoms, and those with Pr, Nd or a noble gas.", "properties": {"valence offset": {"bar": "missed, with a mean error in a change of 0.92 eV, against a bar of 0.35 and 1.76 for predicting no change", "least_change_taken_as_resolved": "0.95 eV"}, "conduction offset": {"bar": "missed, with a mean error in a change of 0.70 eV, against a bar of 0.35 and 1.42 for predicting no change", "least_change_taken_as_resolved": "0.95 eV"}}}, "warnings": ["Nothing tests how far the two crystals would react in time, or whether this interface could be grown. Other faces, endings or oxygen contents can give very different values."], "caution": "Some of these results are doubtful; see the notes after them.", "substrate": {"formula": "BaTiF6", "space_group": "R-3m", "lattice_lengths_A": [7.346, 7.346, 7.177], "face": "(01-12)", "cells_in_the_ending": 1, "outer_planes_before_relaxing": "F, F₂ at 1.1 Å, BaTi at 1.7 Å, F₂ at 2.3 Å", "on_the_relaxed_bare_face": "each element's outermost atom lies at a depth of 0.0 Å for F, 1.6 Å for Ti and 1.9 Å for Ba", "hse06_gap_eV": 6.64, "r2scan_rvv10_gap_without_spin_orbit_coupling_eV": 4.98, "spin_orbit_coupling_included": true, "bare_ionisation_energy_eV": 10.26, "bare_electron_affinity_eV": 3.63}, "film": {"formula": "BaSnO3", "space_group": "Pm-3m", "lattice_lengths_A": [4.123, 4.123, 4.123], "face": "(110)", "cells_in_the_ending": 1, "outer_planes_before_relaxing": "O, BaSnO at 1.5 Å, O₂ at 2.9 Å (the cut goes through a plane of O₂, and leaves it partly filled, with O)", "on_the_relaxed_bare_face": "each element's outermost atom lies at a depth of 0.0 Å for O, 1.0 Å for Ba and 1.3 Å for Sn", "note": "The lattice lengths are the unstrained crystal's, and the bare levels the strained film's.", "hse06_gap_eV": 2.58, "r2scan_rvv10_gap_without_spin_orbit_coupling_eV": 1.63, "spin_orbit_coupling_included": true, "bare_ionisation_energy_eV": 7.6, "bare_electron_affinity_eV": 5.02}, "fit": "3 cells of BaSnO₃(110) on 2 of BaTiF₆(01-12), with [1-11] along [2-1-10], in 71.5 Å² and 201 atoms; the film is strained by +2.9% and −3.6% in the plane and +0.4% along its normal", "values": {"valence_offset_eV": 3.44, "conduction_offset_eV": -0.61, "work_of_separation_J_per_m2": 1.59, "shortest_distance_across_A": 1.74, "interface_dipole_eV": 0.78, "alignment": "straddling (type I), with the lower conduction edge in BaSnO₃ and the higher valence edge in BaSnO₃"}, "standard_errors": {}, "definitions": {"valence_offset_eV": "The film's valence edge less the substrate's.", "conduction_offset_eV": "The film's conduction edge less the substrate's.", "work_of_separation_J_per_m2": "The energy to part the interface into two relaxed slabs, with the film still strained.", "shortest_distance_across_A": "The shortest distance between an atom of the substrate and one of the film.", "interface_dipole_eV": "How far joining raises the film's levels against the substrate's, from where a common vacuum level puts them."}, "search": ["the learned potential PET-MAD, with D3's dispersion, relaxed 32 placings, and has a work of separation of 1.63 J/m² for this one", "BaTiF₆ ends, before relaxing and in one cell of its face, in F, F₂ at 1.1 Å, BaTi at 1.7 Å, F₂ at 2.3 Å", "BaSnO₃ ends, before relaxing and in one cell of its face, in O, BaSnO at 1.5 Å, O₂ at 2.9 Å (the cut goes through a plane of O₂, and leaves it partly filled, with O)"], "other_endings": [], "bonding": "shortest distance across 1.74 Å (O–Ti, the film's atom first); contacts within 1.17 times their covalent radii and 0.7 Å of both atoms' shortest: O–Ti 1.4 per nm² at 1.74 Å, Sn–F 4.2 per nm² at 2.09–2.20 Å, O–Ba 2.8 per nm² at 2.49–2.53 Å, Ba–F 5.6 per nm² at 2.68–2.97 Å", "structure": {"cell_A": [[0.0, 7.346, 0.0], [-9.738, 0.0, 0.0], [0.0, 0.0, 53.76]], "symbols": "F F F Ba Ti F F F F F F Ba Ti F F F F F F Ba Ti F F F F F F Ba Ti F F F F F F Ba Ti F F F F F F Ba Ti F F F F F F Ba Ti F F F F F F Ba Ti F F F F F F Ba Ti F F F F F F Ba Ti F F F F F F Ba Ti F F F F F F Ba Ti F F F O Ba Sn O O O Ba Sn O O O Ba Sn O O O Ba Sn O O O Ba Sn O O O Ba Sn O O O Ba Sn O O O Ba Sn O O O Ba Sn O O O Ba Sn O O O Ba Sn O O O Ba Sn O O O Ba Sn O O O Ba Sn O O O Ba Sn O O O Ba Sn O O O Ba Sn O O O Ba Sn O O O Ba Sn O O O Ba Sn O O O Ba Sn O O", "substrate_atoms": 96, "positions_from_the_learned_potential_A": [[-1.77, 0.0, 7.09], [-4.71, 1.45, 8.19], [-4.71, 5.89, 8.19], [-3.32, 3.67, 9.0], [-0.91, 0.0, 8.65], [-2.15, 6.06, 9.4], [-2.15, 1.28, 9.4], [-0.95, 3.67, 10.21], [-0.16, 0.0, 10.43], [-3.92, 4.95, 11.35], [-3.92, 2.39, 11.35], [-2.67, 0.0, 11.83], [-0.26, 3.67, 11.98], [-1.46, 2.39, 12.55], [-1.47, 4.96, 12.55], [-0.33, 0.0, 13.36], [-4.38, 3.67, 13.67], [-3.24, 1.29, 14.46], [-3.24, 6.05, 14.46], [-2.02, 3.67, 15.08], [-4.45, 0.0, 15.08], [-0.79, 6.05, 15.7], [-0.79, 1.29, 15.7], [-4.52, 3.67, 16.49], [-3.7, 0.0, 16.8], [-2.57, 4.97, 17.59], [-2.57, 2.38, 17.59], [-1.34, 0.0, 18.21], [-3.78, 3.67, 18.21], [-0.12, 2.38, 18.82], [-0.12, 4.97, 18.82], [-3.85, 0.0, 19.61], [-3.03, 3.67, 19.93], [-1.93, 1.3, 20.72], [-1.89, 6.08, 20.77], [-0.69, 3.65, 21.32], [-3.13, 0.01, 21.32], [-4.31, 6.07, 21.93], [-4.33, 1.33, 21.91], [-3.1, 3.69, 22.69], [-2.43, 0.05, 23.06], [-1.14, 4.8, 23.81], [-1.62, 2.27, 24.38], [-4.91, 0.28, 24.46], [-2.61, 3.84, 24.49], [-4.21, 3.05, 24.9], [-3.31, 5.48, 24.93], [-2.18, 3.66, 26.41], [-6.64, 0.0, 7.09], [-9.58, 1.45, 8.19], [-9.58, 5.89, 8.19], [-8.19, 3.67, 9.0], [-5.78, 0.0, 8.65], [-7.02, 6.06, 9.4], [-7.02, 1.28, 9.4], [-5.82, 3.67, 10.21], [-5.03, 0.0, 10.43], [-8.79, 4.95, 11.35], [-8.78, 2.39, 11.35], [-7.54, 0.0, 11.83], [-5.13, 3.67, 11.98], [-6.33, 2.39, 12.55], [-6.33, 4.96, 12.55], [-5.2, 0.0, 13.36], [-9.25, 3.67, 13.67], [-8.11, 1.29, 14.46], [-8.11, 6.05, 14.46], [-6.88, 3.67, 15.08], [-9.32, 0.0, 15.08], [-5.66, 6.05, 15.7], [-5.66, 1.29, 15.7], [-9.39, 3.67, 16.49], [-8.57, 0.0, 16.8], [-7.44, 4.97, 17.59], [-7.44, 2.38, 17.59], [-6.21, 0.0, 18.21], [-8.65, 3.67, 18.21], [-4.98, 2.38, 18.82], [-4.98, 4.97, 18.82], [-8.72, 0.0, 19.61], [-7.9, 3.67, 19.93], [-6.8, 1.31, 20.75], [-6.75, 6.09, 20.71], [-5.5, 3.69, 21.32], [-7.98, 7.34, 21.33], [-9.08, 5.93, 21.93], [-9.25, 1.25, 21.92], [-8.79, 3.3, 23.92], [-7.29, 0.02, 23.06], [-5.99, 4.94, 23.74], [-6.43, 2.49, 23.65], [-0.17, 7.23, 24.4], [-7.24, 3.89, 24.66], [-8.77, 1.23, 26.48], [-8.01, 5.56, 25.09], [-5.58, 6.05, 26.58], [-6.97, 3.72, 46.67], [-7.89, 5.95, 45.66], [-7.83, 2.49, 45.42], [-6.45, 0.94, 45.56], [-8.75, 1.13, 44.16], [-7.14, 3.57, 43.87], [-6.28, 1.2, 42.53], [-9.5, 7.33, 42.57], [-7.87, 6.12, 42.57], [-7.07, 3.67, 41.1], [-8.69, 1.22, 41.1], [-7.88, 6.11, 39.63], [-7.88, 2.44, 39.63], [-6.26, 1.22, 39.63], [-8.69, 1.22, 38.17], [-7.07, 3.67, 38.17], [-6.26, 1.22, 36.71], [-9.5, 7.34, 36.71], [-7.88, 6.11, 36.71], [-7.07, 3.67, 35.24], [-8.69, 1.22, 35.24], [-7.88, 6.11, 33.78], [-7.88, 2.44, 33.78], [-6.26, 1.22, 33.78], [-8.69, 1.22, 32.32], [-7.07, 3.67, 32.32], [-6.26, 1.2, 30.86], [-9.51, 7.34, 30.87], [-7.9, 6.09, 30.88], [-7.03, 3.69, 29.3], [-8.72, 1.18, 29.36], [-7.94, 6.11, 27.84], [-7.89, 2.41, 27.96], [-6.32, 1.16, 27.94], [-7.0, 3.41, 26.31], [-0.48, 6.16, 46.67], [-1.4, 1.05, 45.66], [-1.34, 4.94, 45.42], [-9.69, 3.39, 45.56], [-2.26, 3.58, 44.16], [-0.64, 6.02, 43.87], [-9.53, 3.65, 42.53], [-3.01, 2.44, 42.57], [-1.38, 1.23, 42.57], [-0.58, 6.11, 41.1], [-2.2, 3.67, 41.1], [-1.39, 1.22, 39.63], [-1.39, 4.89, 39.63], [-9.5, 3.67, 39.63], [-2.2, 3.67, 38.17], [-0.58, 6.11, 38.17], [-9.5, 3.67, 36.71], [-3.01, 2.44, 36.71], [-1.39, 1.22, 36.71], [-0.58, 6.11, 35.24], [-2.2, 3.67, 35.24], [-1.39, 1.22, 33.78], [-1.39, 4.89, 33.78], [-9.5, 3.67, 33.78], [-2.2, 3.67, 32.32], [-0.58, 6.11, 32.32], [-9.51, 3.67, 30.85], [-3.01, 2.44, 30.85], [-1.39, 1.22, 30.87], [-0.59, 6.08, 29.5], [-2.16, 3.55, 29.28], [-1.45, 1.19, 27.86], [-1.35, 4.97, 27.98], [-9.49, 3.64, 27.92], [-0.63, 6.23, 26.66], [-3.73, 1.27, 46.67], [-4.65, 3.5, 45.66], [-4.59, 0.04, 45.42], [-3.2, 5.84, 45.56], [-5.5, 6.03, 44.16], [-3.89, 1.13, 43.87], [-3.03, 6.09, 42.53], [-6.26, 4.88, 42.57], [-4.62, 3.67, 42.57], [-3.82, 1.22, 41.1], [-5.45, 6.11, 41.1], [-4.64, 3.67, 39.63], [-4.64, 7.34, 39.63], [-3.01, 6.11, 39.63], [-5.45, 6.11, 38.17], [-3.82, 1.22, 38.17], [-3.01, 6.11, 36.71], [-6.26, 4.89, 36.71], [-4.64, 3.67, 36.71], [-3.82, 1.22, 35.24], [-5.45, 6.11, 35.24], [-4.64, 3.67, 33.78], [-4.64, 7.34, 33.78], [-3.01, 6.11, 33.78], [-5.45, 6.11, 32.32], [-3.82, 1.22, 32.32], [-3.02, 6.11, 30.88], [-6.26, 4.89, 30.84], [-4.62, 3.68, 30.82], [-3.84, 1.21, 29.45], [-5.55, 6.17, 29.41], [-4.61, 3.53, 27.78], [-4.62, 7.3, 28.01], [-3.15, 5.88, 28.15], [-3.76, 1.01, 26.6]], "relaxed_positions_A": [[-1.77, 0.0, 7.09], [-4.71, 1.45, 8.19], [-4.71, 5.89, 8.19], [-3.32, 3.67, 9.0], [-0.91, 0.0, 8.65], [-2.15, 6.06, 9.4], [-2.15, 1.28, 9.4], [-0.95, 3.67, 10.21], [-0.16, 0.0, 10.43], [-3.92, 4.95, 11.35], [-3.92, 2.39, 11.35], [-2.67, 0.0, 11.83], [-0.26, 3.67, 11.98], [-1.46, 2.39, 12.55], [-1.47, 4.96, 12.55], [-0.33, 0.0, 13.36], [-4.38, 3.67, 13.67], [-3.24, 1.29, 14.46], [-3.24, 6.05, 14.46], [-2.02, 3.67, 15.08], [-4.45, 0.0, 15.08], [-0.79, 6.05, 15.7], [-0.79, 1.29, 15.7], [-4.52, 3.67, 16.49], [-3.7, 0.0, 16.8], [-2.57, 4.97, 17.59], [-2.57, 2.38, 17.59], [-1.34, 0.0, 18.21], [-3.78, 3.67, 18.21], [-0.12, 2.38, 18.82], [-0.12, 4.97, 18.82], [-3.85, 0.0, 19.61], [-3.03, 3.67, 19.93], [-1.92, 1.3, 20.7], [-1.88, 6.08, 20.75], [-0.69, 3.65, 21.36], [-3.13, 0.01, 21.32], [-4.31, 6.06, 21.9], [-4.32, 1.33, 21.91], [-3.11, 3.68, 22.68], [-2.43, 0.05, 23.05], [-1.16, 4.82, 23.79], [-1.61, 2.29, 24.34], [-4.93, 0.29, 24.47], [-2.62, 3.85, 24.48], [-4.22, 3.06, 24.89], [-3.32, 5.49, 24.89], [-2.18, 3.66, 26.38], [-6.64, 0.0, 7.09], [-9.58, 1.45, 8.19], [-9.58, 5.89, 8.19], [-8.19, 3.67, 9.0], [-5.78, 0.0, 8.65], [-7.02, 6.06, 9.4], [-7.02, 1.28, 9.4], [-5.82, 3.67, 10.21], [-5.03, 0.0, 10.43], [-8.79, 4.95, 11.35], [-8.78, 2.39, 11.35], [-7.54, 0.0, 11.83], [-5.13, 3.67, 11.98], [-6.33, 2.39, 12.55], [-6.33, 4.96, 12.55], [-5.2, 0.0, 13.36], [-9.25, 3.67, 13.67], [-8.11, 1.29, 14.46], [-8.11, 6.05, 14.46], [-6.88, 3.67, 15.08], [-9.32, 0.0, 15.08], [-5.66, 6.05, 15.7], [-5.66, 1.29, 15.7], [-9.39, 3.67, 16.49], [-8.57, 0.0, 16.8], [-7.44, 4.97, 17.59], [-7.44, 2.38, 17.59], [-6.21, 0.0, 18.21], [-8.65, 3.67, 18.21], [-4.98, 2.38, 18.82], [-4.98, 4.97, 18.82], [-8.72, 0.0, 19.61], [-7.9, 3.67, 19.93], [-6.79, 1.3, 20.73], [-6.75, 6.08, 20.71], [-5.49, 3.69, 21.34], [-7.98, 7.34, 21.34], [-9.09, 5.94, 21.92], [-9.23, 1.26, 21.91], [-8.77, 3.38, 23.84], [-7.29, 0.02, 23.06], [-5.97, 4.95, 23.73], [-6.43, 2.5, 23.65], [-0.18, 7.23, 24.42], [-7.23, 3.92, 24.65], [-8.77, 1.23, 26.46], [-7.98, 5.59, 25.08], [-5.58, 6.04, 26.57], [-6.98, 3.7, 46.65], [-7.9, 5.94, 45.64], [-7.84, 2.48, 45.4], [-6.45, 0.93, 45.55], [-8.75, 1.12, 44.14], [-7.14, 3.56, 43.85], [-6.28, 1.19, 42.51], [-9.5, 7.32, 42.55], [-7.87, 6.11, 42.55], [-7.07, 3.65, 41.08], [-8.7, 1.21, 41.08], [-7.88, 6.1, 39.62], [-7.88, 2.43, 39.62], [-6.26, 1.21, 39.62], [-8.7, 1.21, 38.15], [-7.07, 3.65, 38.15], [-6.26, 1.21, 36.69], [-9.51, 7.33, 36.69], [-7.88, 6.1, 36.69], [-7.07, 3.65, 35.23], [-8.7, 1.21, 35.23], [-7.88, 6.1, 33.76], [-7.88, 2.43, 33.76], [-6.26, 1.21, 33.76], [-8.7, 1.21, 32.3], [-7.07, 3.65, 32.3], [-6.26, 1.19, 30.84], [-9.51, 7.33, 30.85], [-7.9, 6.08, 30.86], [-7.03, 3.68, 29.29], [-8.72, 1.16, 29.34], [-7.94, 6.1, 27.84], [-7.9, 2.4, 27.95], [-6.33, 1.15, 27.92], [-7.0, 3.42, 26.3], [-0.48, 6.15, 46.65], [-1.4, 1.04, 45.64], [-1.34, 4.93, 45.4], [-9.7, 3.38, 45.55], [-2.26, 3.57, 44.14], [-0.65, 6.01, 43.85], [-9.53, 3.63, 42.51], [-3.01, 2.42, 42.55], [-1.38, 1.21, 42.55], [-0.58, 6.1, 41.08], [-2.2, 3.65, 41.08], [-1.39, 1.21, 39.62], [-1.39, 4.88, 39.62], [-9.51, 3.65, 39.62], [-2.2, 3.65, 38.15], [-0.58, 6.1, 38.15], [-9.51, 3.65, 36.69], [-3.01, 2.43, 36.69], [-1.39, 1.21, 36.69], [-0.58, 6.1, 35.23], [-2.2, 3.65, 35.23], [-1.39, 1.21, 33.76], [-1.39, 4.88, 33.76], [-9.51, 3.65, 33.76], [-2.2, 3.65, 32.3], [-0.58, 6.1, 32.3], [-9.51, 3.66, 30.84], [-3.01, 2.43, 30.83], [-1.39, 1.21, 30.85], [-0.59, 6.07, 29.48], [-2.16, 3.55, 29.27], [-1.45, 1.18, 27.86], [-1.35, 4.96, 27.97], [-9.49, 3.63, 27.91], [-0.62, 6.22, 26.65], [-3.73, 1.26, 46.65], [-4.65, 3.49, 45.64], [-4.59, 0.03, 45.4], [-3.2, 5.83, 45.55], [-5.5, 6.01, 44.14], [-3.89, 1.11, 43.85], [-3.04, 6.08, 42.51], [-6.26, 4.87, 42.55], [-4.63, 3.66, 42.55], [-3.83, 1.21, 41.08], [-5.45, 6.1, 41.08], [-4.64, 3.65, 39.62], [-4.64, 7.33, 39.62], [-3.01, 6.1, 39.62], [-5.45, 6.1, 38.15], [-3.83, 1.21, 38.15], [-3.01, 6.1, 36.69], [-6.26, 4.88, 36.69], [-4.64, 3.65, 36.69], [-3.83, 1.21, 35.23], [-5.45, 6.1, 35.23], [-4.64, 3.65, 33.76], [-4.64, 7.33, 33.76], [-3.01, 6.1, 33.76], [-5.45, 6.1, 32.3], [-3.83, 1.21, 32.3], [-3.03, 6.1, 30.87], [-6.26, 4.88, 30.82], [-4.62, 3.68, 30.8], [-3.85, 1.2, 29.44], [-5.55, 6.16, 29.39], [-4.61, 3.53, 27.79], [-4.61, 7.29, 27.99], [-3.15, 5.87, 28.13], [-3.76, 1.02, 26.59]], "largest_force_eV_per_A": 0.016}, "notes_on_the_results": {"warnings": ["BaSnO₃'s bare levels, and so the dipole, are those of its partly filled plane, and may be far from a real surface's. So may the line-up, where the crystals hardly bond.", "The joined cell has rearranged, moving an atom of F in BaTiF₆ by 2.6 Å, and another search could end elsewhere.", "The crystals have begun to react or mix, and the values include that. These atoms have lost at least half of their shortest bonds to their own crystal, and are bonded to the other: 2 F of BaTiF₆ (from Ti to Sn)."]}, "run_times": ["structure search with the learned potential PET-MAD and D3 (201 atoms): 697 s on 16 vCPUs (AMD EPYC).", "r²SCAN+rVV10 potentials and edges of a bulk crystal in our DFT code, 2 runs (5 to 8 atoms): 5 to 8 s each on 16 vCPUs (AMD EPYC).", "HSE06 band edges of a bulk crystal in our DFT code, 2 runs (5 to 8 atoms): 6 to 7 s each on 16 vCPUs (AMD EPYC).", "r²SCAN+rVV10 relaxation of a slab in our DFT code, 3 runs (96 to 201 atoms): 53 to 548 s each on 16 vCPUs (AMD EPYC, Intel Xeon).", "r²SCAN+rVV10 single point of a slab in our DFT code, 3 runs (96 to 201 atoms): 69 to 296 s each on 16 vCPUs (AMD EPYC)."]}